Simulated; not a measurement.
{"series": "Thermal ALD from Rh(C2H4)2(acac) and O3 and then H2", "what_changes": "the film or its face", "about": "These values are gathered from the members' own records, and the series may have further members that aren't given here. A pair of members is compared in the methods that have both. The methods disagree on it if two put it in opposite orders, each by more than any stated margin, and it's otherwise too close to tell if one is within that margin. Signs are counted likewise. A percentage is null where the mean size is within the margin. Agreement between methods doesn't show that they're right.", "quantities": [{"quantity": "the lowest temperature at which the film grows, limited or not, in K", "methods_and_checks": ["Our own mean-field simulations of thermal ALD on one face of the film, every 25 °C from 50 to 650 °C, with rate constants from plane-wave DFT: rev-vdW-DF2's structures and vibrations, and each functional's single points. Doses are 10 Pa of the precursor for 2 s and 100 Pa of each co-reactant for 10 s. optB88-vdW is close kin to rev-vdW-DF2, and RPBE has no dispersion, which can give a molecule a false barrier to landing. The model has only the film's own surface and buries free carbon only where a quantity says so, so it can miss the decomposition that ends a real window. It assumes that by-products never return, so that an uphill cycle can run, that a dose of Si or B limits itself, and that just one layer of a compound film can react in a cycle, and mixes freely. It also assumes that H and a co-reactant's own species don't crowd the precursor's, though in DFT's layers they do. Many windows rest on that, so a note gives rev-vdW-DF2's value with shared crowding where it differs. Each cycle has its own list of steps, whose choice can change a carbon-bearing precursor's growth hundreds of times, and decide whether there is any. A full layer can jam, since a step's products need their whole size in it, which can give a false lack of growth. Growth can be very sensitive to those sizes: making one residue 7% smaller cut one cycle's a hundredfold, and giving fragments that differ only in H their own sizes, in place of one, moved some onsets by over 200 K, in several functionals alike. Growth counts as the film's where it's near its composition, the precursor doesn't go on depositing with its residues, and no one foreign solid stays favoured, with over one atom a nm² of its foreign elements on the face, through all the doses (in unlimited growth, the precursor's) of the last cycle, or of most of the last ones where they swing. One usually is after some dose, so a real film may be impure. Growth doesn't count as self-limited where a longer dose of the precursor, or of a co-reactant with Al or Zn, was found to raise the deposit steeply, to several layers. All four functionals put every checked deposition from a halide, a carbonyl or RuO4 too far uphill, by about half of its enthalpy's mean size, so a lack of growth, or etching, may be false even where they agree. This model missed our pass mark against published processes (70% of each outcome right, and temperatures within 50 K, better than guessing their median and 75% in order). So did an earlier version, whose cases guided its changes. It ran at its own doses, on flat faces, and is fitted to no case, but wasn't built blind to any. Growth counted, self-limited or not, at any temperature that the paper tried, unless one foreign solid stayed favoured. The figures are rev-vdW-DF2's. Its new cases are too few for a pass. Of 6 processes that grew the metal, it grew it in 3, but all of those are just old cases with one more dose. In 6 that grew an oxide or a nitride, it grew no metal, but nothing else either. For 7 precursors, its temperatures of decomposition were a mean 219 K from the published ones (42% of the absolute temperature; +162 K with its sign), or 120 K (23%; +40 K) if their carbon can become graphite, against 85 K for guessing their median. Many of the published ones are only upper bounds, and one is disputed. On the old cases, which are no test of the changes, it grew the metal in 19 of the 24 that did (RPBE in 4, and rev-vdW-DF2 in 2 if every adsorbate crowds every other), and wrongly in 3 of the 11 that didn't. It was off by 78 K (16%; +58 K) in 18 lowest reported temperatures of growth, against 47 K for guessing, and by 267 K (50%; +255 K) in 8 of decomposition, or 126 K (24%; +37 K) with graphite, against 86 K. Temperatures outside 50 to 650 °C count as those ends, and without graphite 9 of the 15 precursors didn't decompose below 650 °C. Most of the processes that grew the metal burn the ligands of Ru, Rh or Ir, and none confirms the model's growth from a chloride, or of a silicide or an aluminide. The model also missed our pass mark on published processes for Co, Cu, Ni, Pt, W and four nitrides, with no silicide or aluminide among them. They were listed beforehand, but the model was then changed after runs on closely related cycles, and a few weren't calculated. In rev-vdW-DF2 it grew the metal in 13 of 15 that did (7 if every adsorbate crowds every other, and 4 in RPBE), though two of those were only a Cu precursor's own decomposition. The count stayed at 13 until more of nitrogen's steps were added, which made it 14, but that came after these results had been seen, so the gain is no test. It grew the metal in just 2 of 12 more that had been set aside as poorer tests. It grew a conducting nitride in 2 of 10 that did, and only from 450 °C. Of 28 that gave an oxide, another nitride or nothing, it wrongly grew the conductor in 11 (4 with that crowding), and nothing in 14. With O₂ or O₃ as the only co-reactant, all 12 processes of Co, Cu, Ni and W really gave oxides, but it gave the metal in 7. It was off by a mean 122 K (23% of the absolute temperature; +89 K with its sign) in 11 lowest reported temperatures of growth, most of all on the nitrides, against 79 K for guessing their median. In 11 temperatures of decomposition, many only bounds and none on Cu or Ni, it was off by 264 K (51%; +264 K), or 135 K (26%; +84 K) with graphite, against 66 K. Those figures count as 650 °C the 2 that didn't grow below that, and the 7 that didn't decompose (1 with graphite)."], "members": [{"member": "Rh(100)", "note": "None up to 923 K in RPBE. With shared crowding, 373 K. At 250 °C rev-vdW-DF2 favours solid C after Rh(C2H4)2(acac), by 0.66 eV an atom; and RhO2 after O3, by 0.48 eV an atom. The model keeps such atoms on top, for another dose to remove, so a real film may be less pure, or that solid. The precursor's carbon has no sink in the model's main runs, so any that stays shuts the face, and limits the growth by assumption. A lack of deposition by the precursor alone, or a window's upper end, is therefore no sign that it's stable. In the other limit, if its carbon can also become graphite with no barrier, which may be too easy, the precursor alone first goes on depositing at 175 °C in rev-vdW-DF2. Only bare C atoms and chains become graphite, so any other fragments can jam the face, and delay that by over 100 K. RhO2 leaves as fast as its vapour pressure in the model allows at 350 to 450 °C in RPBE. That rate is an upper bound, and the pressure can be several powers of ten off, so any etching, onset or end of growth there is unsure. Up to 400 °C the film is etched as RhO2 in only some functionals (375 to 400 °C in RPBE), so that may be their error. At 375 °C that gas's vapour pressure is about 1e-17 Pa in rev-vdW-DF2, 1e-23 Pa in r²SCAN+rVV10, 1e-18 Pa in optB88-vdW and 1e-5 Pa in RPBE. Near or below the simulated amounts of O*, DFT's layers rebuild the face or react, so their saturation is unsure, and a real face may go on reacting.", "rev-vdW-DF2": 348.0, "r²SCAN+rVV10": 348.0, "optB88-vdW": 373.0}, {"member": "Rh(111)", "note": "None up to 923 K in RPBE. Perhaps lower in rev-vdW-DF2. With shared crowding, 548 K. At 225 °C rev-vdW-DF2 favours solid C after Rh(C2H4)2(acac), by 1.02 eV an atom; and RhO2 after O3, by 1.27 eV an atom. The model keeps such atoms on top, for another dose to remove, so a real film may be less pure, or that solid. Its outcome depends on steps whose tops weren't found. The precursor's carbon has no sink in the model's main runs, so any that stays shuts the face, and limits the growth by assumption. A lack of deposition by the precursor alone, or a window's upper end, is therefore no sign that it's stable. In the other limit, if its carbon can also become graphite with no barrier, which may be too easy, the precursor alone first goes on depositing at 150 °C in rev-vdW-DF2. Only bare C atoms and chains become graphite, so any other fragments can jam the face, and delay that by over 100 K. At 75 °C in optB88-vdW, where no growth is given, Rh starts to deposit within 200 more cycles, though perhaps not as the pure film. A functional was run so long at one temperature at most, so growth may start late at others too. At 75 °C in r²SCAN+rVV10 the cycles don't settle, but swing, and their mean is given. Such swings need the model's uniform layer, and may not be real.", "rev-vdW-DF2": 323.0, "r²SCAN+rVV10": 348.0, "optB88-vdW": 373.0}, {"member": "Rh(211)", "note": "None up to 923 K in RPBE. Perhaps lower in optB88-vdW. With shared crowding, 373 K. At 250 °C rev-vdW-DF2 favours solid C after Rh(C2H4)2(acac), by 0.89 eV an atom; and RhO2 after O3, by 1.07 eV an atom. The model keeps such atoms on top, for another dose to remove, so a real film may be less pure, or that solid. In the model all sites are alike, and each fragment and top has the best place that was found, so on this face every site can act as the step's edge, and the terraces have no paths of their own. The precursor's carbon has no sink in the model's main runs, so any that stays shuts the face, and limits the growth by assumption. A lack of deposition by the precursor alone, or a window's upper end, is therefore no sign that it's stable. In the other limit, if its carbon can also become graphite with no barrier, which may be too easy, the precursor alone first goes on depositing at 150 °C in rev-vdW-DF2. Only bare C atoms and chains become graphite, so any other fragments can jam the face, and delay that by over 100 K. RhO2 leaves as fast as its vapour pressure in the model allows at 375 to 650 °C in RPBE. That rate is an upper bound, and the pressure can be several powers of ten off, so any etching, onset or end of growth there is unsure. At 50 °C in optB88-vdW the cycles don't settle, but swing, and their mean is given. Such swings need the model's uniform layer, and may not be real. Up to 400 °C the film is etched as RhO2 in only some functionals (375 to 400 °C in RPBE), so that may be their error. At 375 °C that gas's vapour pressure is about 1e-17 Pa in rev-vdW-DF2, 1e-23 Pa in r²SCAN+rVV10, 1e-18 Pa in optB88-vdW and 1e-5 Pa in RPBE. Near or below the simulated amounts of C* and O*, DFT's layers rebuild the face or react, so their saturation is unsure, and a real face may go on reacting.", "rev-vdW-DF2": 348.0, "r²SCAN+rVV10": 348.0, "optB88-vdW": 323.0}], "agreement": {"margin": 25.0, "all methods": {"on_each_member's_sign": {"agree": 3, "disagree": 0}, "on_each_pair's_order": {"agree": 0, "disagree": 0, "too_close_to_tell": 3}}, "r²SCAN+rVV10 against rev-vdW-DF2": {"on_each_member's_sign": {"agree": 3, "disagree": 0}, "on_each_pair's_order": {"agree": 0, "disagree": 0, "too_close_to_tell": 3}, "mean_difference": 8.33, "mean_absolute_difference_as_percent_of_the_mean_size": 2.5, "mean_absolute_difference_in_changes_between_members_as_percent_of_their_mean_size": null}, "optB88-vdW against rev-vdW-DF2": {"on_each_member's_sign": {"agree": 3, "disagree": 0}, "on_each_pair's_order": {"agree": 0, "disagree": 0, "too_close_to_tell": 3}, "mean_difference": 16.7, "mean_absolute_difference_as_percent_of_the_mean_size": 9.8, "mean_absolute_difference_in_changes_between_members_as_percent_of_their_mean_size": null}}}, {"quantity": "the lowest temperature at which one dose of the precursor by itself leaves a C atom a nm² in broken ligands, in K", "methods_and_checks": ["Our own mean-field simulations of thermal ALD on one face of the film, every 25 °C from 50 to 650 °C, with rate constants from plane-wave DFT: rev-vdW-DF2's structures and vibrations, and each functional's single points. Doses are 10 Pa of the precursor for 2 s and 100 Pa of each co-reactant for 10 s. optB88-vdW is close kin to rev-vdW-DF2, and RPBE has no dispersion, which can give a molecule a false barrier to landing. The model has only the film's own surface and buries free carbon only where a quantity says so, so it can miss the decomposition that ends a real window. It assumes that by-products never return, so that an uphill cycle can run, that a dose of Si or B limits itself, and that just one layer of a compound film can react in a cycle, and mixes freely. It also assumes that H and a co-reactant's own species don't crowd the precursor's, though in DFT's layers they do. Many windows rest on that, so a note gives rev-vdW-DF2's value with shared crowding where it differs. Each cycle has its own list of steps, whose choice can change a carbon-bearing precursor's growth hundreds of times, and decide whether there is any. A full layer can jam, since a step's products need their whole size in it, which can give a false lack of growth. Growth can be very sensitive to those sizes: making one residue 7% smaller cut one cycle's a hundredfold, and giving fragments that differ only in H their own sizes, in place of one, moved some onsets by over 200 K, in several functionals alike. Growth counts as the film's where it's near its composition, the precursor doesn't go on depositing with its residues, and no one foreign solid stays favoured, with over one atom a nm² of its foreign elements on the face, through all the doses (in unlimited growth, the precursor's) of the last cycle, or of most of the last ones where they swing. One usually is after some dose, so a real film may be impure. Growth doesn't count as self-limited where a longer dose of the precursor, or of a co-reactant with Al or Zn, was found to raise the deposit steeply, to several layers. All four functionals put every checked deposition from a halide, a carbonyl or RuO4 too far uphill, by about half of its enthalpy's mean size, so a lack of growth, or etching, may be false even where they agree. This model missed our pass mark against published processes (70% of each outcome right, and temperatures within 50 K, better than guessing their median and 75% in order). So did an earlier version, whose cases guided its changes. It ran at its own doses, on flat faces, and is fitted to no case, but wasn't built blind to any. Growth counted, self-limited or not, at any temperature that the paper tried, unless one foreign solid stayed favoured. The figures are rev-vdW-DF2's. Its new cases are too few for a pass. Of 6 processes that grew the metal, it grew it in 3, but all of those are just old cases with one more dose. In 6 that grew an oxide or a nitride, it grew no metal, but nothing else either. For 7 precursors, its temperatures of decomposition were a mean 219 K from the published ones (42% of the absolute temperature; +162 K with its sign), or 120 K (23%; +40 K) if their carbon can become graphite, against 85 K for guessing their median. Many of the published ones are only upper bounds, and one is disputed. On the old cases, which are no test of the changes, it grew the metal in 19 of the 24 that did (RPBE in 4, and rev-vdW-DF2 in 2 if every adsorbate crowds every other), and wrongly in 3 of the 11 that didn't. It was off by 78 K (16%; +58 K) in 18 lowest reported temperatures of growth, against 47 K for guessing, and by 267 K (50%; +255 K) in 8 of decomposition, or 126 K (24%; +37 K) with graphite, against 86 K. Temperatures outside 50 to 650 °C count as those ends, and without graphite 9 of the 15 precursors didn't decompose below 650 °C. Most of the processes that grew the metal burn the ligands of Ru, Rh or Ir, and none confirms the model's growth from a chloride, or of a silicide or an aluminide. The model also missed our pass mark on published processes for Co, Cu, Ni, Pt, W and four nitrides, with no silicide or aluminide among them. They were listed beforehand, but the model was then changed after runs on closely related cycles, and a few weren't calculated. In rev-vdW-DF2 it grew the metal in 13 of 15 that did (7 if every adsorbate crowds every other, and 4 in RPBE), though two of those were only a Cu precursor's own decomposition. The count stayed at 13 until more of nitrogen's steps were added, which made it 14, but that came after these results had been seen, so the gain is no test. It grew the metal in just 2 of 12 more that had been set aside as poorer tests. It grew a conducting nitride in 2 of 10 that did, and only from 450 °C. Of 28 that gave an oxide, another nitride or nothing, it wrongly grew the conductor in 11 (4 with that crowding), and nothing in 14. With O₂ or O₃ as the only co-reactant, all 12 processes of Co, Cu, Ni and W really gave oxides, but it gave the metal in 7. It was off by a mean 122 K (23% of the absolute temperature; +89 K with its sign) in 11 lowest reported temperatures of growth, most of all on the nitrides, against 79 K for guessing their median. In 11 temperatures of decomposition, many only bounds and none on Cu or Ni, it was off by 264 K (51%; +264 K), or 135 K (26%; +84 K) with graphite, against 66 K. Those figures count as 650 °C the 2 that didn't grow below that, and the 7 that didn't decompose (1 with graphite)."], "members": [{"member": "Rh(100)", "note": "None up to 923 K in RPBE. Perhaps lower in rev-vdW-DF2, r²SCAN+rVV10 and optB88-vdW. The precursor's carbon has no sink in the model's main runs, so any that stays shuts the face, and limits the growth by assumption. A lack of deposition by the precursor alone, or a window's upper end, is therefore no sign that it's stable. In the other limit, if its carbon can also become graphite with no barrier, which may be too easy, the precursor alone first goes on depositing at 175 °C in rev-vdW-DF2. Only bare C atoms and chains become graphite, so any other fragments can jam the face, and delay that by over 100 K. Near or below the simulated amounts of O*, DFT's layers rebuild the face or react, so their saturation is unsure, and a real face may go on reacting.", "rev-vdW-DF2": 323.0, "r²SCAN+rVV10": 323.0, "optB88-vdW": 323.0}, {"member": "Rh(111)", "note": "None up to 923 K in RPBE. Perhaps lower in rev-vdW-DF2, r²SCAN+rVV10 and optB88-vdW. Its outcome depends on steps whose tops weren't found. The precursor's carbon has no sink in the model's main runs, so any that stays shuts the face, and limits the growth by assumption. A lack of deposition by the precursor alone, or a window's upper end, is therefore no sign that it's stable. In the other limit, if its carbon can also become graphite with no barrier, which may be too easy, the precursor alone first goes on depositing at 150 °C in rev-vdW-DF2. Only bare C atoms and chains become graphite, so any other fragments can jam the face, and delay that by over 100 K.", "rev-vdW-DF2": 323.0, "r²SCAN+rVV10": 323.0, "optB88-vdW": 323.0}, {"member": "Rh(211)", "note": "None up to 923 K in RPBE. Perhaps lower in rev-vdW-DF2, r²SCAN+rVV10 and optB88-vdW. In the model all sites are alike, and each fragment and top has the best place that was found, so on this face every site can act as the step's edge, and the terraces have no paths of their own. The precursor's carbon has no sink in the model's main runs, so any that stays shuts the face, and limits the growth by assumption. A lack of deposition by the precursor alone, or a window's upper end, is therefore no sign that it's stable. In the other limit, if its carbon can also become graphite with no barrier, which may be too easy, the precursor alone first goes on depositing at 150 °C in rev-vdW-DF2. Only bare C atoms and chains become graphite, so any other fragments can jam the face, and delay that by over 100 K. Near or below the simulated amounts of C* and O*, DFT's layers rebuild the face or react, so their saturation is unsure, and a real face may go on reacting.", "rev-vdW-DF2": 323.0, "r²SCAN+rVV10": 323.0, "optB88-vdW": 323.0}], "agreement": {"margin": 25.0, "all methods": {"on_each_member's_sign": {"agree": 3, "disagree": 0}, "on_each_pair's_order": {"agree": 0, "disagree": 0, "too_close_to_tell": 3}}, "r²SCAN+rVV10 against rev-vdW-DF2": {"on_each_member's_sign": {"agree": 3, "disagree": 0}, "on_each_pair's_order": {"agree": 0, "disagree": 0, "too_close_to_tell": 3}, "mean_difference": 0.0, "mean_absolute_difference_as_percent_of_the_mean_size": 0.0, "mean_absolute_difference_in_changes_between_members_as_percent_of_their_mean_size": null}, "optB88-vdW against rev-vdW-DF2": {"on_each_member's_sign": {"agree": 3, "disagree": 0}, "on_each_pair's_order": {"agree": 0, "disagree": 0, "too_close_to_tell": 3}, "mean_difference": 0.0, "mean_absolute_difference_as_percent_of_the_mean_size": 0.0, "mean_absolute_difference_in_changes_between_members_as_percent_of_their_mean_size": null}}}, {"quantity": "the lowest temperature at which the precursor by itself goes on depositing if its carbon can also become graphite with no barrier, in K", "methods_and_checks": ["Our own mean-field simulations of thermal ALD on one face of the film, every 25 °C from 50 to 650 °C, with rate constants from plane-wave DFT: rev-vdW-DF2's structures and vibrations, and each functional's single points. Doses are 10 Pa of the precursor for 2 s and 100 Pa of each co-reactant for 10 s. optB88-vdW is close kin to rev-vdW-DF2, and RPBE has no dispersion, which can give a molecule a false barrier to landing. The model has only the film's own surface and buries free carbon only where a quantity says so, so it can miss the decomposition that ends a real window. It assumes that by-products never return, so that an uphill cycle can run, that a dose of Si or B limits itself, and that just one layer of a compound film can react in a cycle, and mixes freely. It also assumes that H and a co-reactant's own species don't crowd the precursor's, though in DFT's layers they do. Many windows rest on that, so a note gives rev-vdW-DF2's value with shared crowding where it differs. Each cycle has its own list of steps, whose choice can change a carbon-bearing precursor's growth hundreds of times, and decide whether there is any. A full layer can jam, since a step's products need their whole size in it, which can give a false lack of growth. Growth can be very sensitive to those sizes: making one residue 7% smaller cut one cycle's a hundredfold, and giving fragments that differ only in H their own sizes, in place of one, moved some onsets by over 200 K, in several functionals alike. Growth counts as the film's where it's near its composition, the precursor doesn't go on depositing with its residues, and no one foreign solid stays favoured, with over one atom a nm² of its foreign elements on the face, through all the doses (in unlimited growth, the precursor's) of the last cycle, or of most of the last ones where they swing. One usually is after some dose, so a real film may be impure. Growth doesn't count as self-limited where a longer dose of the precursor, or of a co-reactant with Al or Zn, was found to raise the deposit steeply, to several layers. All four functionals put every checked deposition from a halide, a carbonyl or RuO4 too far uphill, by about half of its enthalpy's mean size, so a lack of growth, or etching, may be false even where they agree. This model missed our pass mark against published processes (70% of each outcome right, and temperatures within 50 K, better than guessing their median and 75% in order). So did an earlier version, whose cases guided its changes. It ran at its own doses, on flat faces, and is fitted to no case, but wasn't built blind to any. Growth counted, self-limited or not, at any temperature that the paper tried, unless one foreign solid stayed favoured. The figures are rev-vdW-DF2's. Its new cases are too few for a pass. Of 6 processes that grew the metal, it grew it in 3, but all of those are just old cases with one more dose. In 6 that grew an oxide or a nitride, it grew no metal, but nothing else either. For 7 precursors, its temperatures of decomposition were a mean 219 K from the published ones (42% of the absolute temperature; +162 K with its sign), or 120 K (23%; +40 K) if their carbon can become graphite, against 85 K for guessing their median. Many of the published ones are only upper bounds, and one is disputed. On the old cases, which are no test of the changes, it grew the metal in 19 of the 24 that did (RPBE in 4, and rev-vdW-DF2 in 2 if every adsorbate crowds every other), and wrongly in 3 of the 11 that didn't. It was off by 78 K (16%; +58 K) in 18 lowest reported temperatures of growth, against 47 K for guessing, and by 267 K (50%; +255 K) in 8 of decomposition, or 126 K (24%; +37 K) with graphite, against 86 K. Temperatures outside 50 to 650 °C count as those ends, and without graphite 9 of the 15 precursors didn't decompose below 650 °C. Most of the processes that grew the metal burn the ligands of Ru, Rh or Ir, and none confirms the model's growth from a chloride, or of a silicide or an aluminide. The model also missed our pass mark on published processes for Co, Cu, Ni, Pt, W and four nitrides, with no silicide or aluminide among them. They were listed beforehand, but the model was then changed after runs on closely related cycles, and a few weren't calculated. In rev-vdW-DF2 it grew the metal in 13 of 15 that did (7 if every adsorbate crowds every other, and 4 in RPBE), though two of those were only a Cu precursor's own decomposition. The count stayed at 13 until more of nitrogen's steps were added, which made it 14, but that came after these results had been seen, so the gain is no test. It grew the metal in just 2 of 12 more that had been set aside as poorer tests. It grew a conducting nitride in 2 of 10 that did, and only from 450 °C. Of 28 that gave an oxide, another nitride or nothing, it wrongly grew the conductor in 11 (4 with that crowding), and nothing in 14. With O₂ or O₃ as the only co-reactant, all 12 processes of Co, Cu, Ni and W really gave oxides, but it gave the metal in 7. It was off by a mean 122 K (23% of the absolute temperature; +89 K with its sign) in 11 lowest reported temperatures of growth, most of all on the nitrides, against 79 K for guessing their median. In 11 temperatures of decomposition, many only bounds and none on Cu or Ni, it was off by 264 K (51%; +264 K), or 135 K (26%; +84 K) with graphite, against 66 K. Those figures count as 650 °C the 2 that didn't grow below that, and the 7 that didn't decompose (1 with graphite)."], "members": [{"member": "Rh(100)", "note": "No temperature can be given in RPBE. The precursor's carbon has no sink in the model's main runs, so any that stays shuts the face, and limits the growth by assumption. A lack of deposition by the precursor alone, or a window's upper end, is therefore no sign that it's stable. In the other limit, if its carbon can also become graphite with no barrier, which may be too easy, the precursor alone first goes on depositing at 175 °C in rev-vdW-DF2. Only bare C atoms and chains become graphite, so any other fragments can jam the face, and delay that by over 100 K. Near or below the simulated amounts of O*, DFT's layers rebuild the face or react, so their saturation is unsure, and a real face may go on reacting.", "rev-vdW-DF2": 448.0, "r²SCAN+rVV10": 473.0, "optB88-vdW": 423.0}, {"member": "Rh(111)", "note": "No temperature can be given in RPBE. Its outcome depends on steps whose tops weren't found. The precursor's carbon has no sink in the model's main runs, so any that stays shuts the face, and limits the growth by assumption. A lack of deposition by the precursor alone, or a window's upper end, is therefore no sign that it's stable. In the other limit, if its carbon can also become graphite with no barrier, which may be too easy, the precursor alone first goes on depositing at 150 °C in rev-vdW-DF2. Only bare C atoms and chains become graphite, so any other fragments can jam the face, and delay that by over 100 K.", "rev-vdW-DF2": 423.0, "r²SCAN+rVV10": 448.0, "optB88-vdW": 423.0}, {"member": "Rh(211)", "note": "No temperature can be given in RPBE. In the model all sites are alike, and each fragment and top has the best place that was found, so on this face every site can act as the step's edge, and the terraces have no paths of their own. The precursor's carbon has no sink in the model's main runs, so any that stays shuts the face, and limits the growth by assumption. A lack of deposition by the precursor alone, or a window's upper end, is therefore no sign that it's stable. In the other limit, if its carbon can also become graphite with no barrier, which may be too easy, the precursor alone first goes on depositing at 150 °C in rev-vdW-DF2. Only bare C atoms and chains become graphite, so any other fragments can jam the face, and delay that by over 100 K. Near or below the simulated amounts of C* and O*, DFT's layers rebuild the face or react, so their saturation is unsure, and a real face may go on reacting.", "rev-vdW-DF2": 423.0, "r²SCAN+rVV10": 448.0, "optB88-vdW": 423.0}], "agreement": {"margin": 25.0, "all methods": {"on_each_member's_sign": {"agree": 3, "disagree": 0}, "on_each_pair's_order": {"agree": 0, "disagree": 0, "too_close_to_tell": 3}}, "r²SCAN+rVV10 against rev-vdW-DF2": {"on_each_member's_sign": {"agree": 3, "disagree": 0}, "on_each_pair's_order": {"agree": 0, "disagree": 0, "too_close_to_tell": 3}, "mean_difference": 25.0, "mean_absolute_difference_as_percent_of_the_mean_size": 5.8, "mean_absolute_difference_in_changes_between_members_as_percent_of_their_mean_size": null}, "optB88-vdW against rev-vdW-DF2": {"on_each_member's_sign": {"agree": 3, "disagree": 0}, "on_each_pair's_order": {"agree": 0, "disagree": 0, "too_close_to_tell": 3}, "mean_difference": -8.33, "mean_absolute_difference_as_percent_of_the_mean_size": 1.9, "mean_absolute_difference_in_changes_between_members_as_percent_of_their_mean_size": null}}}, {"quantity": "the width of the film's window of self-limited growth up to 400 °C, in K (25 for each temperature in it)", "methods_and_checks": ["Our own mean-field simulations of thermal ALD on one face of the film, every 25 °C from 50 to 650 °C, with rate constants from plane-wave DFT: rev-vdW-DF2's structures and vibrations, and each functional's single points. Doses are 10 Pa of the precursor for 2 s and 100 Pa of each co-reactant for 10 s. optB88-vdW is close kin to rev-vdW-DF2, and RPBE has no dispersion, which can give a molecule a false barrier to landing. The model has only the film's own surface and buries free carbon only where a quantity says so, so it can miss the decomposition that ends a real window. It assumes that by-products never return, so that an uphill cycle can run, that a dose of Si or B limits itself, and that just one layer of a compound film can react in a cycle, and mixes freely. It also assumes that H and a co-reactant's own species don't crowd the precursor's, though in DFT's layers they do. Many windows rest on that, so a note gives rev-vdW-DF2's value with shared crowding where it differs. Each cycle has its own list of steps, whose choice can change a carbon-bearing precursor's growth hundreds of times, and decide whether there is any. A full layer can jam, since a step's products need their whole size in it, which can give a false lack of growth. Growth can be very sensitive to those sizes: making one residue 7% smaller cut one cycle's a hundredfold, and giving fragments that differ only in H their own sizes, in place of one, moved some onsets by over 200 K, in several functionals alike. Growth counts as the film's where it's near its composition, the precursor doesn't go on depositing with its residues, and no one foreign solid stays favoured, with over one atom a nm² of its foreign elements on the face, through all the doses (in unlimited growth, the precursor's) of the last cycle, or of most of the last ones where they swing. One usually is after some dose, so a real film may be impure. Growth doesn't count as self-limited where a longer dose of the precursor, or of a co-reactant with Al or Zn, was found to raise the deposit steeply, to several layers. All four functionals put every checked deposition from a halide, a carbonyl or RuO4 too far uphill, by about half of its enthalpy's mean size, so a lack of growth, or etching, may be false even where they agree. This model missed our pass mark against published processes (70% of each outcome right, and temperatures within 50 K, better than guessing their median and 75% in order). So did an earlier version, whose cases guided its changes. It ran at its own doses, on flat faces, and is fitted to no case, but wasn't built blind to any. Growth counted, self-limited or not, at any temperature that the paper tried, unless one foreign solid stayed favoured. The figures are rev-vdW-DF2's. Its new cases are too few for a pass. Of 6 processes that grew the metal, it grew it in 3, but all of those are just old cases with one more dose. In 6 that grew an oxide or a nitride, it grew no metal, but nothing else either. For 7 precursors, its temperatures of decomposition were a mean 219 K from the published ones (42% of the absolute temperature; +162 K with its sign), or 120 K (23%; +40 K) if their carbon can become graphite, against 85 K for guessing their median. Many of the published ones are only upper bounds, and one is disputed. On the old cases, which are no test of the changes, it grew the metal in 19 of the 24 that did (RPBE in 4, and rev-vdW-DF2 in 2 if every adsorbate crowds every other), and wrongly in 3 of the 11 that didn't. It was off by 78 K (16%; +58 K) in 18 lowest reported temperatures of growth, against 47 K for guessing, and by 267 K (50%; +255 K) in 8 of decomposition, or 126 K (24%; +37 K) with graphite, against 86 K. Temperatures outside 50 to 650 °C count as those ends, and without graphite 9 of the 15 precursors didn't decompose below 650 °C. Most of the processes that grew the metal burn the ligands of Ru, Rh or Ir, and none confirms the model's growth from a chloride, or of a silicide or an aluminide. The model also missed our pass mark on published processes for Co, Cu, Ni, Pt, W and four nitrides, with no silicide or aluminide among them. They were listed beforehand, but the model was then changed after runs on closely related cycles, and a few weren't calculated. In rev-vdW-DF2 it grew the metal in 13 of 15 that did (7 if every adsorbate crowds every other, and 4 in RPBE), though two of those were only a Cu precursor's own decomposition. The count stayed at 13 until more of nitrogen's steps were added, which made it 14, but that came after these results had been seen, so the gain is no test. It grew the metal in just 2 of 12 more that had been set aside as poorer tests. It grew a conducting nitride in 2 of 10 that did, and only from 450 °C. Of 28 that gave an oxide, another nitride or nothing, it wrongly grew the conductor in 11 (4 with that crowding), and nothing in 14. With O₂ or O₃ as the only co-reactant, all 12 processes of Co, Cu, Ni and W really gave oxides, but it gave the metal in 7. It was off by a mean 122 K (23% of the absolute temperature; +89 K with its sign) in 11 lowest reported temperatures of growth, most of all on the nitrides, against 79 K for guessing their median. In 11 temperatures of decomposition, many only bounds and none on Cu or Ni, it was off by 264 K (51%; +264 K), or 135 K (26%; +84 K) with graphite, against 66 K. Those figures count as 650 °C the 2 that didn't grow below that, and the 7 that didn't decompose (1 with graphite)."], "members": [{"member": "Rh(100)", "note": "With shared crowding, 325 K. The precursor's own deposition leaves 100 K of rev-vdW-DF2's window if its carbon can also become graphite with no barrier. At 250 °C rev-vdW-DF2 favours solid C after Rh(C2H4)2(acac), by 0.66 eV an atom; and RhO2 after O3, by 0.48 eV an atom. The model keeps such atoms on top, for another dose to remove, so a real film may be less pure, or that solid. The precursor's carbon has no sink in the model's main runs, so any that stays shuts the face, and limits the growth by assumption. A lack of deposition by the precursor alone, or a window's upper end, is therefore no sign that it's stable. In the other limit, if its carbon can also become graphite with no barrier, which may be too easy, the precursor alone first goes on depositing at 175 °C in rev-vdW-DF2. Only bare C atoms and chains become graphite, so any other fragments can jam the face, and delay that by over 100 K. RhO2 leaves as fast as its vapour pressure in the model allows at 350 to 450 °C in RPBE. That rate is an upper bound, and the pressure can be several powers of ten off, so any etching, onset or end of growth there is unsure. Up to 400 °C the film is etched as RhO2 in only some functionals (375 to 400 °C in RPBE), so that may be their error. At 375 °C that gas's vapour pressure is about 1e-17 Pa in rev-vdW-DF2, 1e-23 Pa in r²SCAN+rVV10, 1e-18 Pa in optB88-vdW and 1e-5 Pa in RPBE. Near or below the simulated amounts of O*, DFT's layers rebuild the face or react, so their saturation is unsure, and a real face may go on reacting.", "rev-vdW-DF2": 350.0, "r²SCAN+rVV10": 350.0, "optB88-vdW": 325.0, "RPBE": 0.0}, {"member": "Rh(111)", "note": "With shared crowding, 150 K. The precursor's own deposition leaves 125 K of rev-vdW-DF2's window if its carbon can also become graphite with no barrier. At 225 °C rev-vdW-DF2 favours solid C after Rh(C2H4)2(acac), by 1.02 eV an atom; and RhO2 after O3, by 1.27 eV an atom. The model keeps such atoms on top, for another dose to remove, so a real film may be less pure, or that solid. Its outcome depends on steps whose tops weren't found. The precursor's carbon has no sink in the model's main runs, so any that stays shuts the face, and limits the growth by assumption. A lack of deposition by the precursor alone, or a window's upper end, is therefore no sign that it's stable. In the other limit, if its carbon can also become graphite with no barrier, which may be too easy, the precursor alone first goes on depositing at 150 °C in rev-vdW-DF2. Only bare C atoms and chains become graphite, so any other fragments can jam the face, and delay that by over 100 K. At 75 °C in optB88-vdW, where no growth is given, Rh starts to deposit within 200 more cycles, though perhaps not as the pure film. A functional was run so long at one temperature at most, so growth may start late at others too. At 75 °C in r²SCAN+rVV10 the cycles don't settle, but swing, and their mean is given. Such swings need the model's uniform layer, and may not be real.", "rev-vdW-DF2": 375.0, "r²SCAN+rVV10": 350.0, "optB88-vdW": 325.0, "RPBE": 0.0}, {"member": "Rh(211)", "note": "With shared crowding, 275 K. The precursor's own deposition leaves 75 K of rev-vdW-DF2's window if its carbon can also become graphite with no barrier. At 250 °C rev-vdW-DF2 favours solid C after Rh(C2H4)2(acac), by 0.89 eV an atom; and RhO2 after O3, by 1.07 eV an atom. The model keeps such atoms on top, for another dose to remove, so a real film may be less pure, or that solid. In the model all sites are alike, and each fragment and top has the best place that was found, so on this face every site can act as the step's edge, and the terraces have no paths of their own. The precursor's carbon has no sink in the model's main runs, so any that stays shuts the face, and limits the growth by assumption. A lack of deposition by the precursor alone, or a window's upper end, is therefore no sign that it's stable. In the other limit, if its carbon can also become graphite with no barrier, which may be too easy, the precursor alone first goes on depositing at 150 °C in rev-vdW-DF2. Only bare C atoms and chains become graphite, so any other fragments can jam the face, and delay that by over 100 K. RhO2 leaves as fast as its vapour pressure in the model allows at 375 to 650 °C in RPBE. That rate is an upper bound, and the pressure can be several powers of ten off, so any etching, onset or end of growth there is unsure. At 50 °C in optB88-vdW the cycles don't settle, but swing, and their mean is given. Such swings need the model's uniform layer, and may not be real. Up to 400 °C the film is etched as RhO2 in only some functionals (375 to 400 °C in RPBE), so that may be their error. At 375 °C that gas's vapour pressure is about 1e-17 Pa in rev-vdW-DF2, 1e-23 Pa in r²SCAN+rVV10, 1e-18 Pa in optB88-vdW and 1e-5 Pa in RPBE. Near or below the simulated amounts of C* and O*, DFT's layers rebuild the face or react, so their saturation is unsure, and a real face may go on reacting.", "rev-vdW-DF2": 350.0, "r²SCAN+rVV10": 325.0, "optB88-vdW": 375.0, "RPBE": 0.0}], "agreement": {"margin": 25.0, "all methods but RPBE": {"on_each_member's_sign": {"agree": 3, "disagree": 0}, "on_each_pair's_order": {"agree": 0, "disagree": 0, "too_close_to_tell": 3}}, "all methods": {"on_each_member's_sign": {"agree": 0, "disagree": 0, "too_close_to_tell": 3}, "on_each_pair's_order": {"agree": 0, "disagree": 0, "too_close_to_tell": 3}}, "r²SCAN+rVV10 against rev-vdW-DF2": {"on_each_member's_sign": {"agree": 3, "disagree": 0}, "on_each_pair's_order": {"agree": 0, "disagree": 0, "too_close_to_tell": 3}, "mean_difference": -16.7, "mean_absolute_difference_as_percent_of_the_mean_size": 4.7, "mean_absolute_difference_in_changes_between_members_as_percent_of_their_mean_size": null}, "optB88-vdW against rev-vdW-DF2": {"on_each_member's_sign": {"agree": 3, "disagree": 0}, "on_each_pair's_order": {"agree": 0, "disagree": 0, "too_close_to_tell": 3}, "mean_difference": -16.7, "mean_absolute_difference_as_percent_of_the_mean_size": 9.3, "mean_absolute_difference_in_changes_between_members_as_percent_of_their_mean_size": null}, "RPBE against rev-vdW-DF2": {"on_each_member's_sign": {"agree": 0, "disagree": 0, "too_close_to_tell": 3}, "on_each_pair's_order": {"agree": 0, "disagree": 0, "too_close_to_tell": 3}, "mean_difference": -358.0, "mean_absolute_difference_as_percent_of_the_mean_size": 100.0, "mean_absolute_difference_in_changes_between_members_as_percent_of_their_mean_size": null}}}]}